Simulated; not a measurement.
{"property": "nucleation of a metal on a surface: a small cluster, flat against heaped", "metal": "Au", "atoms": 5, "substrate": "bare rutile TiO₂(110)", "series": ["Au clusters on bare rutile TiO₂(110), by the number of atoms", "Clusters of 5 atoms on bare rutile TiO₂(110), by the metal", "Clusters of 5 Au atoms, by the substrate"], "slab": "The slab was cut from the bulk crystal, with 3 trilayers, of which the lowest is held. Its back has split water, which stands in for the crystal below. Its cell has 126 atoms. Binding on this face swings with the number of layers. The slab's highest filled level lies in its lower half, about 0.3 eV inside the upper half's gap.", "method": "Plane-wave PAW DFT, with a dipole correction, a 2×2 k-mesh and 0.03 eV of Gaussian smearing, from which the energies are extrapolated to none. r²SCAN+rVV10 (cutoff 570 eV) chose the structures. PBEsol (510 eV) and rev-vdW-DF2 (510 eV) relaxed those again wherever they give a value, with no wider search. All are on r²SCAN+rVV10's lattice. In the DFT code each final energy had a search for lower electronic states with collinear spins, which doesn't try every magnetic order. There is no spin–orbit, zero-point or thermal term, and no vibrations were calculated. The free atom is in each method's lowest state, which needn't be the real atom's.", "search": "The learned potentials PET-MAD-S v1.6.0 and PET-OMat-S v1.0.0 (with D3) and a third one relaxed 470 random, grown and altered starts, and any that split or came within 4.3 Å of its periodic image was dropped. r²SCAN+rVV10 at 450 eV on a 1×1 k-mesh shifted off Γ began to relax 19 of their low structures, and went on with 5, of which 3 had the full settings. A potential also chose some of the relaxations' steps, but every structure here ends on DFT's own forces (at most 0.06 eV/Å, or 0.08 in the other relaxed methods).", "definitions": "A cluster is heaped if an atom sits on top of others, or stands over 1.2 Å above one and clearly further from the slab, so an upright one counts. Any other is called flat, and can be tilted, puckered or even three-dimensional. Either may be a saddle. One under which a bond of the slab has parted counts apart, as reacted. Reactions, alloying and defects weren't searched for. But for their difference, the energies are of the lower of flat and heaped, and a positive binding is a gain.", "known_errors": "This method missed our own marks against measurements. In r²SCAN+rVV10, dimers' binding on metals had a median error of 47% (0.09 eV; always guessing the measured median gives 34%), too strong in 6 of 14, with the right sign in 10 of 11 changes over 0.1 eV. Lone atoms' binding, nearly all on metals, had a median error of 26% (0.53 eV; always guessing the measured median gives 15%), too strong in 21 of 26, with the right sign in 48 of 62 changes over 0.1 eV. Whether the flat cluster of six is the lower gave the observed wetting in 50 of 59 pairs, and wrongly said 'wets' in 9 and 'does not wet' in 0, while guessing that metals alone are wetted gets 50. No nitride, silica or passivated face was among these. A search of twice the effort from another seed, on 25 random pairs of this sort, ended over 0.1 eV lower for 8 of 129 structures and as much higher for 1 (by at most 1.2 eV, or 11% of that one's binding against free atoms). It found 6 forms that the first hadn't, and missed 3. With a denser mesh (and a metal one layer thicker) or a wider sheet, the binding per atom of 12 clusters of four against free atoms moved by at most 0.09 eV (2%). Heaped less flat moved by at most 0.11 eV (10% of its mean size), but for one case whose new search missed the lowest heap, by 2.0 eV.", "energies_eV": {"heaped less flat, for the whole cluster (positive if flat is lower)": {"r²SCAN+rVV10": 0.33, "PBEsol": 0.05, "rev-vdW-DF2": 0.14}, "binding per atom, against lone adatoms": {"r²SCAN+rVV10": 1.53, "PBEsol": 1.63, "rev-vdW-DF2": 1.48}, "binding of the last atom, against a lone adatom": {"r²SCAN+rVV10": 1.75, "PBEsol": 1.96, "rev-vdW-DF2": 1.62}, "energy per atom over the bulk metal": {"r²SCAN+rVV10": 1.25, "PBEsol": 1.28, "rev-vdW-DF2": 1.13}, "binding per atom, against free atoms": {"r²SCAN+rVV10": 2.57, "PBEsol": 2.46, "rev-vdW-DF2": 2.24}, "binding against two clusters, of 3 and 2 atoms": {"r²SCAN+rVV10": 1.27, "PBEsol": 1.1, "rev-vdW-DF2": 1.04}}, "agreement_on_the_sign": {"heaped less flat, for the whole cluster (positive if flat is lower)": "too close to tell, as a value is within 0.05 eV of zero", "binding per atom, against lone adatoms": "all 3 methods agree"}, "structures_in_r²SCAN+rVV10": {"surface_cell_ang": [[10.97, 0.0], [3.31, 10.46]], "flat": {"shape": "planar", "raised_atoms": 0, "distances_between_neighbours_ang": [2.58, 2.58, 2.69, 2.69, 2.69, 2.69], "each_atom's_nearest_in_the_slab_ang": ["O 2.26", "Ti 3.04, O 3.47, O 3.47, O 3.47, O 3.47", "O 2.26", "O 2.26", "O 2.26"], "heights_over_the_clean_slab's_highest_atom_but_H_ang": [1.26, 1.55, 1.26, 1.26, 1.26], "largest_move_of_a_slab_atom_but_H_ang": 0.23, "bader_charge_e": 0.61, "atoms'_Hirshfeld_moments_muB": [0.0, 0.0, 0.0, 0.0, 0.0], "moment_of_the_cell_muB": -0.1, "work_function_eV": 4.65, "binding_within_the_cluster_lifted_off_and_frozen_eV": 8.77, "binding_of_that_frozen_cluster_to_the_slab_eV": 4.06, "distance_to_its_periodic_image_ang": 5.7, "atoms_from_its_middle_ang": ["Au -1.13 -2.43 -0.06", "Au 0.00 0.00 0.23", "Au 1.13 2.43 -0.06", "Au 2.66 0.34 -0.06", "Au -2.66 -0.34 -0.06"], "nearest_slab_atoms_ang": ["O 4.20 -0.78 -1.26", "O -0.53 -4.24 -1.26", "O 0.53 4.24 -1.26", "O -4.20 0.78 -1.26", "O -1.92 0.14 -2.66", "O 0.44 1.87 -2.66", "O -0.44 -1.87 -2.66", "O 1.92 -0.14 -2.66", "Ti 2.37 1.73 -2.74", "Ti -2.36 -1.73 -2.74", "Ti 0.00 0.00 -2.81", "O 2.87 3.63 -2.43", "O -4.33 -1.64 -2.43", "O 4.33 1.64 -2.43", "O -2.87 -3.63 -2.43", "Ti -0.76 3.49 -2.46", "Ti -3.10 1.78 -2.46", "Ti 3.10 -1.78 -2.46", "Ti 0.76 -3.49 -2.46", "O 1.88 -2.57 -1.35", "O -1.88 2.57 -1.35"]}, "heaped": {"shape": "three-dimensional", "raised_atoms": 2, "distances_between_neighbours_ang": [2.56, 2.59, 2.6, 2.63, 2.63, 2.71, 3.26], "each_atom's_nearest_in_the_slab_ang": ["O 4.13", "O 2.17", "O 2.20", "O 2.06", "O 4.60"], "heights_over_the_clean_slab's_highest_atom_but_H_ang": [2.73, 1.21, 1.3, 1.68, 3.76], "largest_move_of_a_slab_atom_but_H_ang": 0.15, "bader_charge_e": 0.57, "atoms'_Hirshfeld_moments_muB": [0.0, 0.0, 0.0, 0.0, 0.0], "moment_of_the_cell_muB": 0.0, "work_function_eV": 4.49, "binding_within_the_cluster_lifted_off_and_frozen_eV": 8.87, "binding_of_that_frozen_cluster_to_the_slab_eV": 3.63, "distance_to_its_periodic_image_ang": 6.5, "atoms_from_its_middle_ang": ["Au -0.37 0.43 0.59", "Au -0.98 -1.63 -0.92", "Au -2.54 0.48 -0.83", "Au 1.99 -0.39 -0.46", "Au 1.90 1.10 1.62"], "nearest_slab_atoms_ang": ["O 2.47 -1.50 -2.13", "O 0.03 -3.14 -2.12", "O -3.67 1.89 -2.10", "O 0.15 -0.75 -3.40", "O -1.31 1.24 -3.35", "Ti -1.80 -0.63 -3.52", "O -2.30 -2.53 -3.36", "O -3.74 -0.54 -3.30", "O 2.51 0.99 -3.29", "Ti 3.73 -0.62 -3.26"]}}, "lone_adatom": {"binding_against_the_free_atom_eV": {"r²SCAN+rVV10": 1.04, "PBEsol": 0.82, "rev-vdW-DF2": 0.76}, "in_r²SCAN+rVV10": {"each_atom's_nearest_in_the_slab_ang": ["O 2.25"], "heights_over_the_clean_slab's_highest_atom_but_H_ang": [1.15], "largest_move_of_a_slab_atom_but_H_ang": 0.19, "bader_charge_e": 0.04, "atoms'_Hirshfeld_moments_muB": [0.7], "moment_of_the_cell_muB": 1.0, "highest_filled_and_lowest_empty_level_on_the_mesh_from_the_vacuum_eV": [-6.18, -5.12]}}, "free_atom's_unpaired_electrons": {"r²SCAN+rVV10": 1.0, "PBEsol": 1.0, "rev-vdW-DF2": 1.0, "HSE06+D3(BJ)": 1.0}, "bulk_metal_cohesive_energy_eV": {"r²SCAN+rVV10": 3.82, "PBEsol": 3.73, "rev-vdW-DF2": 3.37}, "clean_slab_in_r²SCAN+rVV10": {"band_edges_from_the_vacuum_on_a_2x2_mesh_through_Gamma_eV": [-7.53, -5.3]}, "other_runs": "Those of the lone adatom, the clean slab and the other references are in this pair's record of two atoms, and each smaller cluster's in its own.", "run_times": ["relaxations with a learned potential, and not DFT, 5 runs (131 atoms): 1 to 29 s each on one shared H100.", "search for a cluster's structures on the learned potential PET-MAD-S v1.6.0 (131 atoms): 773 s on 8 vCPUs (AMD EPYC).", "search for a cluster's structures on the learned potential PET-OMat-S v1.0.0 (131 atoms): 585 s on 8 vCPUs (AMD EPYC).", "r²SCAN+rVV10 points of a first look at a cluster, in the DFT code, 10 runs (131 atoms): 198 to 389 s each on 8 vCPUs (AMD EPYC, AMD EPYC 9755, Intel Xeon).", "r²SCAN+rVV10 points of a first look at a cluster (first steps chosen on PET-OMat-S v1.0.0, corrected to them), in the DFT code, 7 runs (131 atoms): 171 to 476 s each on 8 vCPUs (AMD EPYC, AMD EPYC 9755, Intel Xeon).", "r²SCAN+rVV10 points of a first look at a cluster (first steps chosen on PET-MAD-S v1.6.0, corrected to them), in the DFT code, 2 runs (131 atoms): 274 to 335 s each on 8 vCPUs (AMD EPYC 9755, Intel Xeon).", "r²SCAN+rVV10 points that relax a cluster (first steps chosen on PET-OMat-S v1.0.0, corrected to them), in the DFT code, 3 runs (131 atoms): 315 to 591 s each on 8 vCPUs (AMD EPYC, Intel Xeon).", "r²SCAN+rVV10 points that relax a cluster (first steps chosen on PET-MAD-S v1.6.0, corrected to them), in the DFT code (131 atoms): 364 s on 8 vCPUs (AMD EPYC).", "r²SCAN+rVV10 points that relax a cluster, in the DFT code (131 atoms): 845 s on 8 vCPUs (Intel Xeon).", "r²SCAN+rVV10 points that relax a cluster, with the search for lower states (first steps chosen on PET-OMat-S v1.0.0, corrected to them), in the DFT code, 2 runs (131 atoms): 942 to 2,196 s each on 16 vCPUs (Intel Xeon).", "r²SCAN+rVV10 points that relax a cluster, with the search for lower states (first steps chosen on PET-MAD-S v1.6.0, corrected to them), in the DFT code (131 atoms): 1,014 s on 16 vCPUs (Intel Xeon).", "PBEsol points that relax a cluster, with the search for lower states (first steps chosen on PET-OMat-S v1.0.0, corrected to them), in the DFT code (131 atoms): 388 s on 16 vCPUs (AMD EPYC).", "rev-vdW-DF2 points that relax a cluster, with the search for lower states (first steps chosen on PET-OMat-S v1.0.0, corrected to them), in the DFT code (131 atoms): 626 s on 16 vCPUs (AMD EPYC).", "r²SCAN+rVV10 single points of a cluster lifted off its slab, with the search for lower states, in the DFT code, 2 runs (5 atoms): 175 to 180 s each on 8 vCPUs (AMD EPYC, Intel Xeon).", "PBEsol points that relax a cluster, with the search for lower states (first steps chosen on PET-MAD-S v1.6.0, corrected to them), in the DFT code (131 atoms): 1,662 s on 16 vCPUs (Intel Xeon).", "rev-vdW-DF2 points that relax a cluster, with the search for lower states (first steps chosen on PET-MAD-S v1.6.0, corrected to them), in the DFT code (131 atoms): 1,218 s on 16 vCPUs (Intel Xeon)."]}